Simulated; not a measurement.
{"formula": "Sb2O2(Se2O5)(SeO3)2", "space_group": "Pc", "property": "elastic stiffness", "method": {"name": "r²SCAN, from the stresses under strains of about 1% with the atoms relaxed, at 0 K", "program": "dft", "known_error": "In our tests of r²SCAN on semiconductors and insulators without moments, the bulk modulus was typically 6% from the measured one (167 crystals), and the shear modulus 4%, mostly too high (57)."}, "notes": ["The constants are the independent ones, in Voigt's notation, with x along a and y in the plane of a and b.", "The first three moduli are a polycrystal's, as Hill's means of Reuss's and Voigt's bounds, and they give the sound speeds and the Debye temperature. The hydrostatic bulk modulus is a single crystal's, in the limit of zero pressure. The minimum conductivity is Cahill's estimate of what vibrations alone would carry in the same solid fully disordered, at high temperature, and isn't the crystal's.", "An elastically stable crystal can still have unstable vibrations.", "The values leave out spin–orbit coupling.", "The remaining notes are on the crystal's structure and ground state.", "The gap in r²SCAN is typically 20 to 30% too narrow, by our tests."], "caution": "Some of these results are doubtful; see the notes after them.", "values": {"bulk_modulus_GPa": 47.1, "shear_modulus_GPa": 27.3, "young_modulus_GPa": 68.6, "poisson_ratio": 0.26, "elastically_stable": true, "elastic_constants_GPa": {"C11": 98.5, "C12": 23.8, "C13": 24.7, "C22": 54.7, "C23": 21.1, "C33": 181, "C44": 29.7, "C55": 42.1, "C66": 12.6, "C15": 17.1, "C25": -10.9, "C35": -27.2, "C46": -9.0}, "density_g_per_cm3": 4.77, "hydrostatic_bulk_modulus_GPa": 41.5, "bulk_modulus_bounds_GPa": [41.5, 52.6], "shear_modulus_bounds_GPa": [20.1, 34.5], "universal_anisotropy_index": 3.9, "bulk_over_shear_modulus": 1.72, "young_moduli_along_x_y_z_GPa": [71.3, 43.1, 150], "linear_compressibilities_along_x_y_z_per_TPa": [4.6, 15.8, 3.75], "longitudinal_sound_speed_km_per_s": 4.19, "transverse_sound_speed_km_per_s": 2.39, "mean_sound_speed_km_per_s": 2.66, "debye_temperature_K": 328, "minimum_lattice_thermal_conductivity_W_per_m_K": 0.86}, "structure": {"cell": {"a": 11.117, "b": 6.852, "c": 7.29, "beta": 105.65}, "sites": [["Sb", "2a", 0, 0.0002, 0], ["Sb", "2a", 0.3522, 0.4981, 0.9351], ["Se", "2a", 0.0196, 0.4277, 0.7643], ["Se", "2a", 0.333, 0.0709, 0.1725], ["Se", "2a", 0.6673, 0.4346, 0.1372], ["Se", "2a", 0.688, 0.0177, 0.5036], ["O", "2a", 0.0012, 0.0938, 0.2495], ["O", "2a", 0.0347, 0.2784, 0.5817], ["O", "2a", 0.1709, 0.4452, 0.897], ["O", "2a", 0.1817, 0.0543, 0.0385], ["O", "2a", 0.319, 0.2222, 0.3541], ["O", "2a", 0.3479, 0.4064, 0.6833], ["O", "2a", 0.387, 0.2183, 0.0212], ["O", "2a", 0.5338, 0.4543, 0.4876], ["O", "2a", 0.5806, 0.0766, 0.3119], ["O", "2a", 0.6826, 0.2475, 0.9682], ["O", "2a", 0.7693, 0.4134, 0.5959], ["O", "2a", 0.8184, 0.0507, 0.4122], ["O", "2a", 0.9672, 0.2797, 0.9156]], "relaxed_in": "r²SCAN", "starting_structure": "a guess, made by putting other elements into another crystal's structure, and relaxing or resizing it with learned potentials"}, "ground_state": {"method": "r²SCAN", "program": "dft", "energy_above_hull_meV_per_atom": 0, "magnetic_order": "none"}, "notes_on_the_results": {"notes": ["The crystal is so anisotropic that its polycrystal's shear modulus, and what follows from that, is only a rough guide."]}, "run_times": {"this_property": ["r²SCAN relaxation in a fixed cell for the elastic constants, 9 runs (38 atoms, 36 k-points): from 28 s (4 steps) to 3.6 min (10 steps) on 16 vCPUs, summing to 22 min."]}}